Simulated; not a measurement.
{"formula": "Li5AtCl4", "space_group": "P3m1", "property": "orbital make-up of the electronic states", "method": {"name": "r²SCAN, with Löwdin's projections of the states", "program": "our DFT code", "known_error": "In our tests on 61 crystals, our DFT code and VASP agreed within 0.05 eV on a centre and 1 point on a share nine times in ten, but another choice of orbitals often changes a share by 10 to 60% of itself, and typically moves a centre by 0.1 eV, or by 0.3 for an early metal's d and 0.7 for a metal's p."}, "notes": ["Our DFT code projects the states on free atoms' orbitals, made orthogonal by Löwdin's method, and our own script averages over energy, so counts and shares are approximate.", "A shell's centre is the mean energy of the middle 80% of its filled states, over all its element's atoms, and its marks are the means around their 10% and 90% points. Its count includes its share of the bonds, so a formally empty shell has one too.", "Energies are from the valence-band top, and states are counted down to −17 eV. A shell may have gaps between its marks, so its centre is a mean and needn't be a level. Weight in a distant band can pull a mark far out, and the centre too.", "The shares of the highest filled and the lowest empty state are means over any states that are degenerate with them. Those within 0.3 eV can differ, since a flatter band nearby can outweigh that state.", "These states are calculated without spin–orbit coupling, which would split At 6p.", "The remaining notes are on the crystal's structure and ground state.", "Nearly all the compounds of At from which the hull is built are copies of like elements' compounds, so a missing competing phase is likelier than usual.", "Spin–orbit coupling, left out unless a result names it, is strong in At. In our r²SCAN tests it raised four astatides' formation energies by 0.2 eV per At atom, lowered KAtF₄'s by as much, and narrowed the astatides' gaps by up to 0.9 eV.", "The gap in r²SCAN is typically 20 to 30% too narrow, by our tests.", "With spin–orbit coupling a gap in r²SCAN is usually too narrow, so it needn't be nearer the real one than the gap without."], "caution": "Some of these results are doubtful; see the notes after them.", "structure": {"cell": {"a": 4.096, "c": 32.189}, "sites": [["Li", "1a", 0, 0, 0], ["Li", "1a", 0, 0, 0.1836], ["Li", "1a", 0, 0, 0.3677], ["Li", "1a", 0, 0, 0.5518], ["Li", "1a", 0, 0, 0.7762], ["Li", "1b", "1/3", "2/3", 0.0915], ["Li", "1b", "1/3", "2/3", 0.2756], ["Li", "1b", "1/3", "2/3", 0.4598], ["Li", "1b", "1/3", "2/3", 0.6433], ["Li", "1b", "1/3", "2/3", 0.8671], ["At", "1a", 0, 0, 0.6852], ["At", "1a", 0, 0, 0.9089], ["Cl", "1a", 0, 0, 0.1099], ["Cl", "1a", 0, 0, 0.2941], ["Cl", "1a", 0, 0, 0.4782], ["Cl", "1b", "1/3", "2/3", 0.0179], ["Cl", "1b", "1/3", "2/3", 0.202], ["Cl", "1b", "1/3", "2/3", 0.3861], ["Cl", "1b", "1/3", "2/3", 0.5703], ["Cl", "1b", "1/3", "2/3", 0.7942]], "relaxed_in": "r²SCAN", "starting_structure": "a guess, made by putting other elements into another crystal's structure, with its cell estimated from like compounds, by learned potentials and a fit to DFT's volumes"}, "values": {"filled_shells": {"At 6p": {"electrons_per_atom": 5.7, "centre_eV": -2.04, "lower_mark_eV": -3.3, "upper_mark_eV": -0.8}, "Cl 3p": {"electrons_per_atom": 5.8, "centre_eV": -4.23, "lower_mark_eV": -5.0, "upper_mark_eV": -3.5}}, "shares_within_0.3_eV_of_the_valence_band_top_percent": {"At 6p": 98, "the rest": 2}, "shares_within_0.3_eV_of_the_conduction_band_bottom_percent": {"Cl 3p": 2, "At 6p": 2, "the rest": 96}, "shares_of_the_highest_filled_state_percent": {"At 6p": 99, "the rest": 1}, "shares_of_the_lowest_empty_state_percent": {"At 6p": 1, "Cl 3p": 1, "the rest": 98}}, "ground_state": {"method": "r²SCAN", "program": "our DFT code", "energy_above_hull_meV_per_atom": 39, "magnetic_order": "none"}, "notes_on_the_results": {"notes": ["The rest of the states lies in shells that aren't named, such as most elements' outer s, or in no orbital, as between the atoms. At the conduction-band bottom it is so large that the named shells are a poor description. Most metals' empty p shells aren't projected on, so their neighbours' counts and shares take in part of that weight."]}, "run_times": {"this_property": ["Our DFT code, r²SCAN single point with density of states (20 atoms, 147 k-points, 768-point k-mesh for the density of states): 70 s on 16 vCPUs (Intel Xeon)."]}}